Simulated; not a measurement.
{"series": "The size of Ni on a site of Ge in crystals with a gap, at the charge -1", "what_changes": "the host", "about": "These values are gathered from the members' own records, and the series may have further members that aren't given here. A pair of members is compared in the methods that have both. The methods disagree on it if two put it in opposite orders, each by more than any stated margin, and it's otherwise too close to tell if one is within that margin. Signs are counted likewise. A percentage is null where the mean size is within the margin. Agreement between methods doesn't show that they're right.", "quantities": [{"quantity": "the relaxation volume with the Fermi level tied to the valence band's edge, in Å³", "methods_and_checks": ["Plane-wave PAW DFT, from supercells' stresses, with each method on its own lattice. Against measurements, and as a share of their mean size, HSE06 missed the volumes of 12 dopants in Si, Ge, GaAs and diamond by 20% on average, the pressure shifts of 16 levels in Si, Ge, GaAs and InP by 19%, and the traceless dipoles of 6 defects in Si and diamond by 26%, with every clear sign right. Most of those levels' shifts are largely the band's own. No other host was checked, and so no oxide or nitride."], "members": [{"member": "germanium", "note": "The search's lowest state in HSE06 had three unpaired electrons. A distorted one with a single unpaired electron was chosen by hand instead, as the likelier real state, so it needn't be HSE06's lowest. This volume may depend on the supercell."}, {"member": "rutile GeO2", "HSE06": 2.4, "DD-r²SCAN": 2.4, "r²SCAN": 2.5}]}]}